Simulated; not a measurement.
{"formula": "NbPd6Ag5", "space_group": "Cmmm", "property": "plasma frequency and Fermi velocity", "method": {"name": "r²SCAN", "program": "The DFT code and BoltzTraP2 26.3.1", "known_error": "In our tests on 28 metals, its plasma frequencies missed the measured ones by 13% in the median and were mostly too high, most of all in the magnets Fe and FeSn, at 1.7 and 2.6 times the measured."}, "notes": ["BoltzTraP2 interpolated the bands from 201 irreducible k-points. The sums over the Fermi surface are at 300 K, without spin–orbit coupling. The plasma frequency is Drude's, unscreened. All electrons are taken to have one mean free path λ, which isn't calculated. Correlations that make electrons heavier are left out."], "values": {"plasma_frequency_eV": 4.05, "rms_fermi_velocity_1e5_m_per_s": 5.8, "resistivity_times_mean_free_path_1e-16_ohm_m2": 19.1, "lowest_plasma_frequency_eV": 3.4, "highest_plasma_frequency_eV": 4.51, "resistivity_times_mean_free_path_along_best_axis_1e-16_ohm_m2": 16.3, "resistivity_times_mean_free_path_along_worst_axis_1e-16_ohm_m2": 24.4}, "structure": {"cell": {"a": 4.094, "b": 12.283, "c": 7.638}, "sites": [["Nb", "2a", 0, 0, 0], ["Pd", "4l", 0, 0.5, 0.234], ["Pd", "8n", 0, 0.1613, 0.2435], ["Ag", "2d", 0, 0, 0.5], ["Ag", "4i", 0, 0.3296, 0], ["Ag", "4j", 0, 0.3342, 0.5]], "relaxed_in": "r²SCAN", "starting_structure": "a guess, made by putting other elements into a known structure and scaling its cell"}, "ground_state": {"method": "r²SCAN", "program": "dft", "energy_above_hull_meV_per_atom": 54, "magnetic_order": "none"}, "notes_on_the_results": {"notes": ["The plasma frequency is 4.51 eV along a, 4.16 along c and 3.40 along b, with a root mean square of 4.05. On their own k-mesh, these sums have 0.30 states per eV and atom at the Fermi level.", "The resistivity times λ is 16.3 × 10⁻¹⁶ Ω m² along a, 18.2 along c and 24.4 along b, with a harmonic mean of 19.1."]}, "run_times": {"this_property": ["r²SCAN single point with band energies, 3 runs (12 atoms, 240 k-points): from 15 s (bands at 81 k-points) to 47 s (bands at 320 k-points) on 16 vCPUs (Intel Xeon), summing to 79 s.", "BoltzTraP2, band interpolation and Boltzmann transport, 2 runs (12 atoms, 5 bands): 5 s (81 irreducible k-points) and 5 s (201 irreducible k-points) on 4 vCPUs (AMD EPYC).", "Together these used 22 vCPU-minutes."]}}